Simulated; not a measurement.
{"formula": "LaPtAg", "space_group": "Pnma", "property": "orbital make-up of the electronic states", "method": {"name": "r²SCAN, with Löwdin's projections of the states", "program": "our DFT code", "known_error": "In our tests on 61 crystals, our DFT code and VASP agreed within 0.05 eV on a centre and 1 point on a share nine times in ten, but another choice of orbitals often changes a share by 10 to 60% of itself, and typically moves a centre by 0.1 eV, or by 0.3 for an early metal's d and 0.7 for a metal's p."}, "notes": ["Our DFT code projects the states on free atoms' orbitals, made orthogonal by Löwdin's method, and our own script averages over energy, so counts and shares are approximate.", "A shell's centre is the mean energy of the middle 80% of its filled states, over all its element's atoms, and its marks are the means around their 10% and 90% points. Its count includes its share of the bonds, so a formally empty shell has one too.", "Energies are from the Fermi level, and states are counted down to −12 eV, or −17 for La 5d. A shell may have gaps between its marks, so its centre is a mean and needn't be a level. Weight in a distant band can pull a mark far out, and the centre too.", "Densities of states are of both spins, and are converged to about 5%, except beside narrow peaks and in dips. Those at the Fermi level are averaged over about 0.1 eV, so beside a steep edge they take in its tail.", "The rest of the states lies in shells that aren't named, such as most elements' outer s, or in no orbital, as between the atoms. Most metals' empty p shells aren't projected on, so their neighbours' counts and shares take in part of that weight.", "The d shell of La is wide enough to take in part of the neighbours' states, so its weight in the filled states and at the Fermi level can be too high.", "The f shell of La is empty in the free atom, so its count is mixed in from other states, and its weight in the filled states and at the Fermi level depends much on the projection.", "These states are calculated without spin–orbit coupling, which would split Pt 5d."], "caution": "The crystal's structure or ground state is in some doubt; see the notes after the results.", "values": {"filled_shells": {"La 5d": {"electrons_per_atom": 2.1, "centre_eV": -2.79, "lower_mark_eV": -5.3, "upper_mark_eV": -0.4}, "La 4f": {"electrons_per_atom": 0.2, "centre_eV": -2.49, "lower_mark_eV": -4.7, "upper_mark_eV": -0.3}, "Pt 5d": {"electrons_per_atom": 9.0, "centre_eV": -3.17, "lower_mark_eV": -4.7, "upper_mark_eV": -2.3}, "Ag 4d": {"electrons_per_atom": 9.8, "centre_eV": -4.9, "lower_mark_eV": -5.7, "upper_mark_eV": -3.2}}, "states_at_the_fermi_level_per_eV_per_atom": 0.44, "mean_states_per_eV_per_atom_in_ranges_from_the_fermi_level": {"−1.5 to 0 eV": 0.36, "−0.3 to 0 eV": 0.4, "0 to 0.3 eV": 0.5, "0 to 1.5 eV": 0.66}, "shares_at_the_fermi_level_percent": {"La 5d": 51, "Pt 5d": 8, "La 4f": 6, "Ag 4d": 2, "the rest": 33}, "states_at_the_fermi_level_per_eV_per_atom_of_its_element": {"La 5d": 0.67, "La 4f": 0.076, "Pt 5d": 0.1, "Ag 4d": 0.032}}, "structure": {"cell": {"a": 7.363, "b": 4.188, "c": 8.829}, "sites": [["La", "4c", 0.0574, 0.25, 0.1863], ["Pt", "4c", 0.2306, 0.25, 0.8718], ["Ag", "4c", 0.1208, 0.25, 0.5579]], "relaxed_in": "r²SCAN", "starting_structure": "a guess, made by putting other elements into another crystal's structure, and relaxing or resizing it with learned potentials"}, "ground_state": {"method": "r²SCAN", "program": "our DFT code", "energy_above_hull_meV_per_atom": 0, "magnetic_order": "none"}, "notes_on_the_results": {"notes": ["Within 1.5 eV of the Fermi level the density of states, per eV and atom and averaged over about 0.1 eV, is highest (0.78) at the upper end of that range. Within 1.5 eV of the Fermi level it is lowest (0.24) at −0.90 eV.", "The remaining notes are on the crystal's structure and ground state.", "Learned potentials relaxed some other structures of this formula and put them higher, and DFT didn't calculate them, so one may still be lower."]}, "run_times": {"this_property": ["Our DFT code, r²SCAN single point with density of states (12 atoms, 180 k-points, 1,152-point k-mesh for the density of states): 43 s on 16 vCPUs (AMD EPYC)."]}}